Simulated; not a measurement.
{"formula": "Y8IrIn3", "space_group": "P6_3mc", "property": "plasma frequency and Fermi velocity", "method": {"name": "r²SCAN", "program": "The DFT code and BoltzTraP2 26.3.1", "known_error": "In our tests on 28 metals, its plasma frequencies missed the measured ones by 13% in the median and were mostly too high, most of all in the magnets Fe and FeSn, at 1.7 and 2.6 times the measured."}, "notes": ["BoltzTraP2 interpolated the bands from 84 irreducible k-points. The sums over the Fermi surface are at 300 K, without spin–orbit coupling. The plasma frequency is Drude's, unscreened. All electrons are taken to have one mean free path λ, which isn't calculated. Correlations that make electrons heavier are left out."], "caution": "Some of these results are doubtful; see the notes after them.", "values": {"plasma_frequency_eV": 0.33, "rms_fermi_velocity_1e5_m_per_s": 1.73, "resistivity_times_mean_free_path_1e-16_ohm_m2": 853, "lowest_plasma_frequency_eV": 0.27, "highest_plasma_frequency_eV": 0.36, "resistivity_times_mean_free_path_along_best_axis_1e-16_ohm_m2": 780, "resistivity_times_mean_free_path_along_worst_axis_1e-16_ohm_m2": null}, "structure": {"cell": {"a": 10.398, "c": 7.155}, "sites": [["Y", "2a", 0, 0, 0], ["Y", "2b", "1/3", "2/3", 0.1017], ["Y", "6c", 0.1759, 0.8241, 0.7781], ["Y", "6c", 0.465, 0.535, 0.4849], ["Ir", "2b", "1/3", "2/3", 0.7111], ["In", "6c", 0.1636, 0.8364, 0.2346]], "relaxed_in": "r²SCAN", "starting_structure": "a guess, made by putting other elements into another crystal's structure, and relaxing or resizing it with learned potentials"}, "ground_state": {"method": "r²SCAN", "program": "dft", "energy_above_hull_meV_per_atom": 0, "magnetic_order": "none"}, "notes_on_the_results": {"notes": ["The plasma frequency is 0.36 eV in the ab plane and 0.27 along c, with a root mean square of 0.33. On their own k-mesh, these sums have 0.040 states per eV and atom at the Fermi level.", "The resistivity times λ is 780 × 10⁻¹⁶ Ω m² in the ab plane and 1000 along c, with a harmonic mean of 853. A product of over 999 isn't given as a value, since it is only rough, and the k-mesh's noise can make it far too low.", "In this method it has few carriers, whose number rests on a slight overlap of the bands, so these figures are only rough.", "The remaining notes are on the crystal's structure and ground state.", "The ground state's bands, in r²SCAN, touch or overlap only slightly, and that functional can close a real gap.", "Spin–orbit coupling takes the ground state's density of states at the Fermi level from 0.09 to 0.17 per eV per atom."]}, "run_times": {"this_property": ["r²SCAN single point with band energies, 5 runs (24 atoms, 96 k-points): from 24 s (bands at 20 k-points) to 2.5 min (bands at 320 k-points) on 16 vCPUs (AMD EPYC), summing to 6.4 min.", "BoltzTraP2, band interpolation and Boltzmann transport, 3 runs (24 atoms, 11 bands): from 3 s (20 irreducible k-points) to 3 s (84 irreducible k-points) on 4 vCPUs (AMD EPYC), summing to 9 s.", "Together these used 1.7 vCPU-hours."]}}